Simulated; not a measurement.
{"formula": "BaNi4Sb2", "space_group": "R-3m", "property": "plasma frequency and Fermi velocity", "method": {"name": "r²SCAN", "program": "The DFT code and BoltzTraP2 26.3.1", "known_error": "In our tests on 28 metals, its plasma frequencies missed the measured ones by 13% in the median and were mostly too high, most of all in the magnets Fe and FeSn, at 1.7 and 2.6 times the measured."}, "notes": ["BoltzTraP2 interpolated the bands from 198 irreducible k-points. The sums over the Fermi surface are at 300 K, without spin–orbit coupling. The plasma frequency is Drude's, unscreened. All electrons are taken to have one mean free path λ, which isn't calculated. Correlations that make electrons heavier are left out."], "values": {"plasma_frequency_eV": 3.52, "rms_fermi_velocity_1e5_m_per_s": 4.25, "resistivity_times_mean_free_path_1e-16_ohm_m2": 17.9, "lowest_plasma_frequency_eV": 1.34, "highest_plasma_frequency_eV": 4.2, "resistivity_times_mean_free_path_along_best_axis_1e-16_ohm_m2": 12.6, "resistivity_times_mean_free_path_along_worst_axis_1e-16_ohm_m2": 116}, "structure": {"cell": {"a": 4.166, "c": 26.471}, "sites": [["Ba", "3a", 0, 0, 0], ["Ni", "6c", 0, 0, 0.1456], ["Ni", "6c", 0, 0, 0.4544], ["Sb", "6c", 0, 0, 0.2401]], "relaxed_in": "r²SCAN", "starting_structure": "a guess, made by putting other elements into a known structure and scaling its cell"}, "ground_state": {"method": "r²SCAN", "program": "dft", "energy_above_hull_meV_per_atom": 53, "magnetic_order": "none"}, "notes_on_the_results": {"notes": ["The plasma frequency is 4.20 eV in the ab plane and 1.34 along c, with a root mean square of 3.52. On their own k-mesh, these sums have 0.50 states per eV and atom at the Fermi level.", "The resistivity times λ is 12.6 × 10⁻¹⁶ Ω m² in the ab plane and 116 along c, with a harmonic mean of 17.9."]}, "run_times": {"this_property": ["r²SCAN single point with band energies, 2 runs (7 atoms, 392 k-points): 17 s (bands at 80 k-points) and 30 s (bands at 198 k-points) on 4 vCPUs (AMD EPYC).", "r²SCAN single point with band energies (7 atoms, 392 k-points, bands at 320 k-points): 15 s on 16 vCPUs (AMD EPYC).", "BoltzTraP2, band interpolation and Boltzmann transport, 2 runs (7 atoms): 6 s (6 bands, 198 irreducible k-points) and 7 s (5 bands, 80 irreducible k-points) on 4 vCPUs (Intel Xeon).", "Together these used 8.0 vCPU-minutes."]}}